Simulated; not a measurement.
{"formula": "Sr6Ir5O15", "space_group": "R32", "property": "orbital make-up of the electronic states", "method": {"name": "r²SCAN, with Löwdin's projections of the states", "program": "our DFT code", "known_error": "In our tests on 61 crystals, our DFT code and VASP agreed within 0.05 eV on a centre and 1 point on a share nine times in ten, but another choice of orbitals often changes a share by 10 to 60% of itself, and typically moves a centre by 0.1 eV, or by 0.3 for an early metal's d and 0.7 for a metal's p."}, "notes": ["Our DFT code projects the states on free atoms' orbitals, made orthogonal by Löwdin's method, and our own script averages over energy, so counts and shares are approximate.", "A shell's centre is the mean energy of the middle 80% of its filled states, over all its element's atoms, and its marks are the means around their 10% and 90% points. Its count includes its share of the bonds, so a formally empty shell has one too.", "What a shell has below the lowest energy that is counted, as in the 2s bands of N, O and F, is left out, so its count can be short.", "Energies are from the valence-band top, and states are counted down to −12 eV. A shell may have gaps between its marks, so its centre is a mean and needn't be a level. Weight in a distant band can pull a mark far out, and the centre too.", "The shares of the highest filled and the lowest empty state are means over any states that are degenerate with them. Those within 0.3 eV can differ, since a flatter band nearby can outweigh that state.", "The rest of the states lies in shells that aren't named, such as most elements' outer s, or in no orbital, as between the atoms. Most metals' empty p shells aren't projected on, so their neighbours' counts and shares take in part of that weight.", "The empty d shell of Sr is projected on for the shares, and not for the counts.", "The d shell of Sr is wide enough to take in part of the neighbours' states, so its weight in the filled states can be too high.", "These states are calculated without spin–orbit coupling, which would split Ir 5d, and could mix or swap the make-up of the band edges.", "The remaining notes are on the crystal's structure and ground state.", "The ground state's two gaps alone don't show whether spin–orbit coupling has inverted the bands.", "With spin–orbit coupling a gap in r²SCAN is usually too narrow, unless the bands are inverted, so it needn't be nearer the real one than the gap without.", "The magnetic orders were compared without spin–orbit coupling, which is strong on Ir, and can change which is lowest.", "r²SCAN can choose the wrong magnetic order, or give one to a crystal that really has none."], "caution": "The crystal's structure or ground state is in some doubt; see the notes after the results.", "structure": {"cell": {"a": 9.604, "c": 13.398}, "sites": [["Sr", "9d", 0.6459, 0, 0], ["Sr", "9e", 0.3245, 0, 0.5], ["Ir", "3a", 0, 0, 0], ["Ir", "6c", 0, 0, 0.2113], ["Ir", "6c", 0, 0, 0.4061], ["O", "9e", 0.8317, 0, 0.5], ["O", "18f", 0.016, 0.1747, 0.6879], ["O", "18f", 0.038, 0.8705, 0.1086]], "relaxed_in": "r²SCAN", "starting_structure": "a guess, made by putting other elements into another crystal's structure, and relaxing or resizing it with learned potentials"}, "values": {"filled_shells": {"Ir 5d": {"electrons_per_atom": 6.9, "centre_eV": -3.64, "lower_mark_eV": -7.0, "upper_mark_eV": -0.5}, "O 2p": {"electrons_per_atom": 5.0, "centre_eV": -4.44, "lower_mark_eV": -6.8, "upper_mark_eV": -1.7}}, "shares_within_0.3_eV_of_the_valence_band_top_percent": {"Ir 5d": 57, "O 2p": 39, "Sr 4d": 2, "the rest": 2}, "shares_within_0.3_eV_of_the_conduction_band_bottom_percent": {"Ir 5d": 70, "O 2p": 26, "Sr 4d": 2, "the rest": 2}, "shares_of_the_highest_filled_state_percent": {"Ir 5d": 56, "O 2p": 40, "Sr 4d": 2, "the rest": 2}, "shares_of_the_lowest_empty_state_percent": {"Ir 5d": 64, "O 2p": 30, "Sr 4d": 2, "the rest": 4}, "other_spins_edge_below_the_valence_band_top_eV": 0.02, "other_spins_edge_above_the_conduction_band_bottom_eV": 0.25, "top_and_bottom_have_opposite_spins": false}, "ground_state": {"method": "r²SCAN", "program": "our DFT code", "energy_above_hull_meV_per_atom": 46, "magnetic_order": "ferromagnetic", "kind_of_order_is_decided_in_this_method": false}, "notes_on_the_results": {"notes": ["The remaining notes are on the crystal's structure and ground state.", "The magnetic order is undecided, since the lowest states are too close to rank with confidence. The spins lie 7.1 Å or more apart and hardly couple, so they would be paramagnetic at all but the lowest temperatures.", "A distortion to a lower symmetry strains the crystal by up to 0.2% and shifts atoms by up to 0.05 Å, which is averaged out in the structure that is given.", "Without a U, the gap in r²SCAN of a compound with moments on an open d shell can be several times too narrow."]}, "run_times": {"this_property": ["Our DFT code, r²SCAN single point with density of states, 2 runs (26 atoms, 4×4×4 k-mesh, 8×8×8 k-mesh for the density of states, spin-polarised): 4.3 to 4.5 min each on 16 vCPUs (AMD EPYC).", "Of these, the runs added for the analysis of the shells (methods run: r²SCAN) used 69 vCPU-minutes.", "Of these, the runs added for the analysis of the band edges (methods run: r²SCAN) used 72 vCPU-minutes.", "A calculation may also rest on runs that weren't added for it."]}}